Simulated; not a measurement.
{"series": "Adsorption of AlCl3 on H-ended Si", "what_changes": "the face", "about": "These values are gathered from the members' own records, and the series may have further members that aren't given here. A pair of members is compared in the methods that have both. The methods disagree on it if two put it in opposite orders, each by more than any stated margin, and it's otherwise too close to tell if one is within that margin. Signs are counted likewise. A percentage is null where the mean size is within the margin. Agreement between methods doesn't show that they're right.", "quantities": [{"quantity": "adsorption energy, in eV", "methods_and_checks": ["Plane-wave PAW DFT, with one adsorbate in a periodic slab's cell. A learned potential proposed the poses, r²SCAN+rVV10 relaxed the best, and the other functionals took its lowest structure, which they relaxed again on metals and left as it was elsewhere, so another form may be lower in them. Each value is for the lowest structure found in which the adsorbate stays whole, counted from the clean slab and the free adsorbate, and is negative for binding. A member that reacted in every start, or in effect in its lowest structure, is missing. Reactions weren't searched for and no barrier was calculated, so a member with no remark on a lower product may be only metastable too. Members can also differ in their cell, as each one's coverage shows, and unlike surfaces in their slab's thickness and in how fully they're ended."], "members": [{"member": "Si(100)-(2×1), with one H on each dimer atom", "note": "0.8 per nm²; Al bonded to the surface's H at 1.80 Å; counted from the monomer, though its vapour can be largely dimers; its class is unchecked against measurements", "r²SCAN+rVV10": -0.74, "rev-vdW-DF2": -0.69, "RPBE-D3": -0.66, "HSE06-D3": -0.93, "ωB97M-V": -0.81}, {"member": "Si(110), with one H on each top Si atom", "note": "0.8 per nm²; Al partly bonded to the surface's H at 1.89 Å; counted from the monomer, though its vapour can be largely dimers; its class is unchecked against measurements", "r²SCAN+rVV10": -0.66, "rev-vdW-DF2": -0.63, "RPBE-D3": -0.62, "HSE06-D3": -0.8, "ωB97M-V": -0.68}, {"member": "Si(111), with one H on each top Si atom", "note": "0.9 per nm²; Al partly bonded to the surface's H at 1.83 Å; counted from the monomer, though its vapour can be largely dimers; its class is unchecked against measurements", "r²SCAN+rVV10": -0.62, "rev-vdW-DF2": -0.62, "RPBE-D3": -0.61, "HSE06-D3": -0.82, "ωB97M-V": -0.64}], "agreement": {"margin": 0.05, "all methods": {"on_each_member's_sign": {"agree": 3, "disagree": 0}, "on_each_pair's_order": {"agree": 0, "disagree": 0, "too_close_to_tell": 3}}, "rev-vdW-DF2 against r²SCAN+rVV10": {"on_each_member's_sign": {"agree": 3, "disagree": 0}, "on_each_pair's_order": {"agree": 2, "disagree": 0, "too_close_to_tell": 1}, "mean_difference": 0.0267, "mean_absolute_difference_as_percent_of_the_mean_size": 4.0, "mean_absolute_difference_in_changes_between_members_as_percent_of_their_mean_size": 41.7}, "RPBE-D3 against r²SCAN+rVV10": {"on_each_member's_sign": {"agree": 3, "disagree": 0}, "on_each_pair's_order": {"agree": 0, "disagree": 0, "too_close_to_tell": 3}, "mean_difference": 0.0433, "mean_absolute_difference_as_percent_of_the_mean_size": 6.4, "mean_absolute_difference_in_changes_between_members_as_percent_of_their_mean_size": 58.3}, "HSE06-D3 against r²SCAN+rVV10": {"on_each_member's_sign": {"agree": 3, "disagree": 0}, "on_each_pair's_order": {"agree": 2, "disagree": 0, "too_close_to_tell": 1}, "mean_difference": -0.177, "mean_absolute_difference_as_percent_of_the_mean_size": 26.2, "mean_absolute_difference_in_changes_between_members_as_percent_of_their_mean_size": 50.0}, "ωB97M-V against r²SCAN+rVV10": {"on_each_member's_sign": {"agree": 3, "disagree": 0}, "on_each_pair's_order": {"agree": 2, "disagree": 0, "too_close_to_tell": 1}, "mean_difference": -0.0367, "mean_absolute_difference_as_percent_of_the_mean_size": 5.4, "mean_absolute_difference_in_changes_between_members_as_percent_of_their_mean_size": 41.7}}}]}